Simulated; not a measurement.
{"solid": "Ti5O9", "about": "A crystal that was tested as a rival to conductors in their atomic layer deposition. It may be unstable, or no solid at these temperatures. It was relaxed from a database's structure, with no shaking. No other forms were searched, so this needn't be the lowest or the usual one.", "method": "Plane-wave PAW DFT, with no Hubbard U or spin–orbit coupling. rev-vdW-DF2 made the structures, and the other functionals are single points on those. Each energy had a search for lower electronic states, and is extrapolated to no smearing. optB88-vdW is close kin to rev-vdW-DF2, so their agreement shows little, and RPBE has no dispersion, which leaves layered and molecular crystals strained or unbound. Every functional's thermal terms come from rev-vdW-DF2's harmonic phonons (by phonopy), at a fixed volume, with no electronic, magnetic or configurational entropy. Melting, sublimation and other changes of phase are ignored.", "lab_check": "This sort of solid hasn't been checked against measurements here.", "formation_in_eV_an_atom": {"from": "solid Ti and O₂ as an ideal gas at 1 bar", "static_energy": {"rev-vdW-DF2": -3.172, "r²SCAN+rVV10": -3.342, "optB88-vdW": -3.269, "RPBE": -2.791}, "agreement_on_that": "The methods agree on the sign, and range over 0.55 eV an atom, or 18% of their mean.", "enthalpy_at_298_K": {"rev-vdW-DF2": -3.164, "r²SCAN+rVV10": -3.334, "optB88-vdW": -3.262, "RPBE": -2.784}, "free_energy_at_200_°C": {"rev-vdW-DF2": -2.876, "r²SCAN+rVV10": -3.047, "optB88-vdW": -2.974, "RPBE": -2.496}, "free_energy_at_300_°C": {"rev-vdW-DF2": -2.817, "r²SCAN+rVV10": -2.987, "optB88-vdW": -2.915, "RPBE": -2.437}, "free_energy_at_400_°C": {"rev-vdW-DF2": -2.759, "r²SCAN+rVV10": -2.929, "optB88-vdW": -2.856, "RPBE": -2.378}}, "in_rev-vdW-DF2": {"space_group": "P-1 (2)", "volume_in_Å³_an_atom": 10.55, "shortest_distances_in_Å": {"O–O": 2.594, "O–Ti": 1.863, "Ti–Ti": 2.804}, "structure": {"cell": {"a_Å": 5.567, "b_Å": 7.147, "c_Å": 8.486, "alpha": 69.465, "beta": 74.839, "gamma": 71.411}, "fractional_positions": "Ti 0.2817 0.6711 0.5776; Ti 0.3443 0.6577 0.2055; Ti 0.3514 0.1519 0.2088; Ti 0.6557 0.3423 0.7945; Ti 0.0000 0.0000 0.0000; Ti 0.2787 0.1781 0.5726; Ti 0.0000 0.5000 0.0000; Ti 0.7183 0.3289 0.4224; Ti 0.7213 0.8219 0.4274; Ti 0.6485 0.8481 0.7912; O 0.9193 0.3037 0.9176; O 0.4140 0.3670 0.6349; O 0.9789 0.3103 0.2350; O 0.0211 0.6897 0.7650; O 0.2828 0.9852 0.7969; O 0.6303 0.6485 0.0195; O 0.9293 0.3072 0.5789; O 0.7375 0.0398 0.8627; O 0.0707 0.6928 0.4211; O 0.0807 0.6963 0.0824; O 0.4093 0.3481 0.3222; O 0.6890 0.0330 0.5417; O 0.2625 0.9602 0.1373; O 0.5860 0.6330 0.3651; O 0.5907 0.6519 0.6778; O 0.3697 0.3515 0.9805; O 0.3110 0.9670 0.4583; O 0.7172 0.0148 0.2031"}, "phonons": {"atoms_in_the_supercell": 84, "highest_in_cm⁻¹_with_no_LO–TO_splitting": 621, "zero_point_energy_in_eV_an_atom": 0.065, "entropy_at_298_K_in_J/K_a_mole_of_formula_units": 251.3}}, "moments_in_μB": {"rev-vdW-DF2": {"largest_on_an_atom": 0.28, "net_a_formula_unit": 0.86}, "r²SCAN+rVV10": {"largest_on_an_atom": 0.4, "net_a_formula_unit": 1.99}, "optB88-vdW": {"largest_on_an_atom": 0.29, "net_a_formula_unit": 0.9}, "RPBE": {"largest_on_an_atom": 0.32, "net_a_formula_unit": 1.01}}, "doubts": ["Only collinear magnetic orders that fit this cell were searched. Without a U these functionals describe such a salt's open d shells poorly.", "Some of these results are doubtful; see the notes after them."], "notes_on_the_results": {"doubts": ["The phonons' undisplaced supercell has forces of up to 0.19 eV/Å, so its k-mesh is too coarse or its electronic state is another, and its thermal terms are doubtful.", "In r²SCAN+rVV10 the search couldn't confirm that its electronic state is the lowest.", "In optB88-vdW the search couldn't confirm that its electronic state is the lowest."]}, "run_times": ["rev-vdW-DF2 relaxation of a crystal (28 atoms): 15 s on 16 vCPUs (AMD EPYC).", "rev-vdW-DF2 single point, with a search for lower electronic states (28 atoms): 58 s on 16 vCPUs (AMD EPYC).", "r²SCAN+rVV10 single point, with a search for lower electronic states (28 atoms): 151 s on 16 vCPUs (AMD EPYC).", "optB88-vdW single point, with a search for lower electronic states (28 atoms): 56 s on 16 vCPUs (AMD EPYC).", "RPBE single point, with a search for lower electronic states (28 atoms): 48 s on 16 vCPUs (AMD EPYC).", "rev-vdW-DF2 forces for phonopy's finite displacements, in the DFT code (84 atoms): 1,238 s on 16 vCPUs (AMD EPYC)."]}